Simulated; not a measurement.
{"material": "P-62m TaN(10-11) on P-43m Cu₃TaSe₄(110)", "family": "metals on semiconductors and insulators", "design": {"substrate": "Cu3TaSe4", "film": "TaN", "fit": 1}, "method": "One abrupt interface between two stoichiometric slabs in vacuum, at 0 K, with the film strained to the substrate. Indices are on the axes of each space group's standard setting. Each crystal was relaxed beforehand in r²SCAN+rVV10 in VASP. The learned potential PET-MAD ranked its faces and endings, and with D3 chose the arrangement, and but for magnetic metals and some other magnets set the film's thinning and inner displacements and each slab's far face, which DFT holds as they are. r²SCAN+rVV10 in our DFT code (PAW, 480 eV, dipole correction) relaxed up to 6 Å on each side of the interface, and the same atoms of each slab alone, for up to three pairs of endings. The values are those of the pair with the highest work of separation less the cost of its two cuts, which is the potential's less what the bare slabs gain in DFT. Band edges are those of the unstrained bulk crystals in HSE06, plus any spin–orbit shift from r²SCAN in VASP, lined up by the atoms' potentials in each slab's middle, and followed to the interface along any field there.", "check_against_measurements": {"summary": "The barriers were compared with published measurements on 249 pairs, whatever face was measured and with a pair's two barriers related by its measured gap, and were 0.45 eV off for electrons and 0.53 for holes (root mean square), with the largest misses on wide gaps. Their differences between two substrates under one metal beat predicting none, though for electrons only narrowly without the gaps of over 5 eV, but those between two metals on one substrate didn't: they were 0.44 eV off against 0.38, though 70% of those measured at 0.2 eV or more had the right sign. The works were compared with those of 62 pairs, mostly from liquid drops on ceramics or glass and then raised by 28% (the median by which the solid metals' calculated surface energies exceed their liquids' measured surface tensions), and were 0.76 J/m² too high on average, most of all on nitrides, SiC and diamond, and their differences were worse than predicting none (1.04 against 0.54 J/m²). The dipole is unchecked. Where two metals' barriers were calculated to differ by 0.65 eV or more, the measured difference was typically a third of that, so a ranking of metals is the calculation's, and may not hold in real contacts. The 25 electron barriers that were calculated at 0.6 eV or less, with 1.5 eV or more for holes, were 0.5 eV too low on average. About a fifth of the library was added after this comparison: most of its magnets, ordered alloys and semimetals, every crystal of over 24 atoms, and those with Pr, Nd or a noble gas. Eleven electron barriers with those metals, seven of them Cr's, were then 0.77 eV off, or 0.43 without Cr on BN, which was 2.2 eV too low. Three more were stopped unfinished.", "properties": {"electron barrier": {"bar": "missed, with an error in a change of substrate of 0.63 eV, against a bar of 0.40 and 1.31 for predicting no change", "least_change_taken_as_resolved": "0.65 eV"}, "hole barrier": {"bar": "missed, with an error in a change of substrate of 0.80 eV, against a bar of 0.40 and 1.71 for predicting no change", "least_change_taken_as_resolved": "0.8 eV"}}, "failed": {"a barrier's change between two metals on one substrate": "an error of 0.44 eV, against a bar of 0.40 and 0.38 for predicting no change", "work of separation": "an error in a change of 1.04 J/m², against a bar of 0.45 and 0.54 for predicting no change"}}, "known_limit": "Against measurements of liquid metals on crystals with a gap, this method's works of separation did worse than predicting no change. They are those of ideal, clean faces, and can be many times the measured ones, above all on diamond, SiC and nitrides.", "warnings": ["Nothing tests how far the two crystals would react in time, or whether this interface could be grown. Other faces, endings or oxygen contents can give very different values."], "caution": "Some of these results are doubtful; see the notes after them.", "substrate": {"formula": "Cu3TaSe4", "space_group": "P-43m", "lattice_lengths_A": [5.619, 5.619, 5.619], "face": "(110)", "cells_in_the_ending": 1, "outer_planes_before_relaxing": "CuSe, CuTaSe₂ at 2.0 Å (the cut goes through a plane of Cu₂Se₂, and leaves it partly filled, with CuSe)", "on_the_relaxed_bare_face": "each element's outermost atom lies at a depth of 0.0 Å for Se, 0.4 Å for Cu and 2.0 Å for Ta", "hse06_gap_eV": 2.39, "r2scan_rvv10_gap_without_spin_orbit_coupling_eV": 1.74, "spin_orbit_coupling_included": true, "bare_ionisation_energy_eV": 5.32, "bare_electron_affinity_eV": 2.92}, "film": {"formula": "TaN", "space_group": "P-62m", "lattice_lengths_A": [5.193, 5.193, 2.905], "face": "(10-11)", "cells_in_the_ending": 1, "outer_planes_before_relaxing": "N, Ta at 0.6 Å, TaN at 1.0 Å, Ta at 1.4 Å", "on_the_relaxed_bare_face": "each element's outermost atom lies at a depth of 0.0 Å for N and 0.5 Å for Ta", "note": "The lattice lengths are the unstrained crystal's, and the bare levels the strained film's.", "bare_work_function_eV": 3.97}, "fit": "3 cells of TaN(10-11) on 2 of Cu₃TaSe₄(110), with [01-1-1] along [1-11], in 89.3 Å² and 170 atoms; the film is strained by +5.0% and +2.0% in the plane and −1.6% along its normal", "values": {"electron_barrier_eV": 1.24, "hole_barrier_eV": 1.15, "work_of_separation_J_per_m2": 1.27, "shortest_distance_across_A": 1.87, "interface_dipole_eV": -0.19}, "standard_errors": {}, "definitions": {"electron_barrier_eV": "The substrate's conduction edge less the Fermi level.", "hole_barrier_eV": "The Fermi level less the substrate's valence edge.", "work_of_separation_J_per_m2": "The energy to part the interface into two relaxed slabs, with the film still strained.", "shortest_distance_across_A": "The shortest distance between an atom of the substrate and one of the film.", "interface_dipole_eV": "How far joining raises the film's levels against the substrate's, from where a common vacuum level puts them."}, "search": ["the learned potential PET-MAD, with D3's dispersion, relaxed 32 placings, and has a work of separation of 1.25 J/m² for this one", "Cu₃TaSe₄ ends, before relaxing and in one cell of its face, in CuSe, CuTaSe₂ at 2.0 Å (the cut goes through a plane of Cu₂Se₂, and leaves it partly filled, with CuSe)", "TaN ends, before relaxing and in one cell of its face, in N, Ta at 0.6 Å, TaN at 1.0 Å, Ta at 1.4 Å"], "other_endings": [], "bonding": "shortest distance across 1.87 Å (N–Cu, the film's atom first); contacts within 1.17 times their covalent radii and 0.7 Å of both atoms' shortest: N–Cu 1.1 per nm² at 1.87 Å, N–Ta 1.1 per nm² at 2.20 Å, Ta–Cu 2.2 per nm² at 2.59–2.65 Å, Ta–Se 6.7 per nm² at 2.65–3.27 Å", "structure": {"cell_A": [[5.619, 7.947, 0.0], [-5.619, 7.947, 0.0], [0.0, 0.0, 46.08]], "symbols": "Se Cu Cu Ta Se Se Se Cu Cu Se Cu Ta Se Se Se Cu Cu Se Cu Ta Se Se Se Cu Cu Se Cu Ta Se Se Se Cu Cu Se Cu Ta Se Se Cu Se Se Cu Cu Ta Se Se Se Cu Cu Se Cu Ta Se Se Se Cu Cu Se Cu Ta Se Se Se Cu Cu Se Cu Ta Se Se Se Cu Cu Se Cu Ta Se Se Cu Se N Ta Ta N Ta N N Ta Ta N Ta N N Ta Ta N Ta N N Ta Ta N Ta N N Ta Ta N Ta N N Ta Ta N Ta N N Ta Ta N Ta N N Ta Ta N Ta N N Ta Ta N Ta N N Ta Ta N Ta N N Ta Ta N Ta N N Ta Ta N Ta N N Ta Ta N Ta N N Ta Ta N Ta N N Ta Ta N Ta N", "substrate_atoms": 80, "positions_from_the_learned_potential_A": [[-1.33, 12.15, 6.78], [3.06, 6.09, 7.28], [0.01, 4.0, 8.8], [-2.81, 11.91, 8.74], [1.39, 6.02, 8.89], [1.41, 2.01, 8.73], [-1.4, 7.95, 10.77], [-2.87, 9.91, 10.75], [2.86, 5.93, 10.82], [-1.42, 11.88, 10.76], [0.0, 0.0, 12.76], [-2.81, 7.95, 12.76], [1.4, 2.0, 12.76], [1.4, 5.95, 12.76], [-1.4, 11.92, 14.74], [2.81, 5.96, 14.75], [-2.81, 9.93, 14.75], [-1.4, 7.95, 14.76], [0.0, 3.97, 16.74], [2.81, 3.97, 16.74], [1.4, 5.97, 16.74], [1.4, 1.98, 16.74], [-1.4, 7.95, 18.71], [-2.81, 9.93, 18.72], [2.81, 5.96, 18.72], [-1.4, 11.92, 18.74], [0.0, 0.0, 20.71], [-2.81, 7.95, 20.71], [1.4, 2.0, 20.71], [1.4, 5.95, 20.71], [-1.39, 11.94, 22.61], [2.82, 5.96, 22.66], [-2.77, 9.94, 22.65], [-1.39, 7.94, 22.71], [0.06, 3.81, 24.58], [-2.78, 11.9, 24.61], [1.34, 5.9, 24.59], [-4.05, 9.88, 24.68], [2.53, 5.79, 26.64], [-1.29, 12.14, 26.61], [-1.33, 4.2, 6.78], [-2.56, 6.09, 7.28], [0.01, 11.94, 8.8], [2.81, 11.91, 8.74], [-4.23, 6.02, 8.89], [1.41, 9.96, 8.73], [4.22, 7.95, 10.77], [2.75, 9.91, 10.75], [-2.76, 5.93, 10.82], [-1.42, 3.93, 10.76], [-0.0, 7.95, 12.76], [2.81, 7.95, 12.76], [1.4, 9.94, 12.76], [1.4, 13.9, 12.76], [-1.4, 3.97, 14.74], [-2.81, 5.96, 14.75], [2.81, 9.93, 14.75], [4.22, 7.95, 14.76], [-0.0, 11.92, 16.74], [2.81, 11.92, 16.74], [1.4, 13.92, 16.74], [1.4, 9.92, 16.74], [4.22, 7.95, 18.71], [2.81, 9.93, 18.72], [-2.81, 5.96, 18.72], [-1.4, 3.97, 18.74], [-0.0, 7.95, 20.71], [2.81, 7.95, 20.71], [1.4, 9.94, 20.71], [1.4, 13.9, 20.71], [-1.49, 3.94, 22.77], [-2.81, 5.96, 22.72], [2.72, 9.93, 22.75], [4.2, 7.96, 22.72], [0.07, 11.94, 24.51], [2.82, 11.88, 24.84], [-4.19, 6.0, 24.72], [1.39, 9.96, 24.75], [-3.38, 6.53, 26.87], [-1.17, 3.44, 26.65], [-0.5, 9.52, 39.3], [-2.13, 10.5, 38.71], [1.02, 5.23, 38.44], [1.3, 7.22, 38.54], [-0.79, 13.14, 38.08], [2.7, 4.26, 37.63], [-2.01, 9.5, 36.98], [1.69, 2.59, 36.49], [-0.43, 10.54, 36.09], [-0.46, 12.6, 36.08], [2.99, 5.22, 35.71], [1.08, 4.2, 35.16], [1.96, 6.85, 34.62], [0.02, 13.18, 34.09], [-2.12, 10.52, 33.69], [-2.14, 12.58, 33.68], [1.34, 5.24, 33.3], [-0.6, 9.5, 32.76], [0.28, 6.86, 32.23], [-1.62, 13.18, 31.68], [1.82, 2.59, 31.29], [1.83, 4.65, 31.33], [-0.33, 10.53, 30.88], [-2.25, 9.49, 30.38], [-1.34, 12.21, 29.77], [2.19, 5.22, 29.36], [0.33, 7.88, 28.93], [0.11, 9.85, 28.9], [-2.17, 10.57, 28.61], [1.88, 6.91, 28.03], [-0.5, 4.22, 39.3], [-2.13, 5.2, 38.71], [-4.6, 7.88, 38.44], [1.3, 1.92, 38.54], [-0.79, 7.84, 38.08], [-2.92, 6.91, 37.63], [-2.01, 4.2, 36.98], [1.69, 13.18, 36.49], [-0.43, 5.24, 36.09], [-0.46, 7.3, 36.08], [-2.62, 7.87, 35.71], [-4.54, 6.85, 35.16], [-3.65, 9.5, 34.62], [0.02, 7.88, 34.09], [-2.12, 5.23, 33.69], [-2.14, 7.28, 33.68], [-4.28, 7.88, 33.29], [-0.6, 4.2, 32.77], [0.3, 1.56, 32.22], [-1.65, 7.87, 31.66], [1.81, 13.19, 31.28], [-3.79, 7.3, 31.27], [-0.34, 5.25, 30.91], [-2.25, 4.21, 30.39], [-1.34, 6.9, 29.72], [-3.43, 7.9, 29.24], [0.3, 2.64, 28.92], [0.16, 4.67, 28.95], [-2.01, 5.18, 28.57], [-3.81, 9.61, 28.08], [-0.5, 14.82, 39.3], [3.49, 7.85, 38.71], [1.02, 10.53, 38.44], [1.3, 12.52, 38.54], [-0.79, 2.54, 38.08], [2.7, 9.56, 37.63], [3.61, 6.85, 36.98], [1.69, 7.89, 36.49], [5.19, 7.89, 36.09], [-0.46, 2.0, 36.08], [2.99, 10.52, 35.71], [1.08, 9.5, 35.16], [1.96, 12.15, 34.62], [0.02, 2.59, 34.09], [3.49, 7.88, 33.69], [3.48, 9.93, 33.68], [1.34, 10.53, 33.29], [-0.59, 14.81, 32.76], [0.29, 12.16, 32.21], [-1.63, 2.58, 31.67], [1.8, 7.88, 31.28], [1.82, 9.94, 31.3], [5.32, 7.9, 30.88], [3.38, 6.86, 30.39], [4.27, 9.56, 29.75], [2.16, 10.51, 29.31], [0.32, 13.22, 28.91], [0.06, 15.23, 28.84], [3.53, 7.87, 28.67], [1.8, 12.14, 28.15]], "relaxed_positions_A": [[-1.33, 12.15, 6.78], [3.06, 6.09, 7.28], [0.01, 4.0, 8.8], [-2.81, 11.91, 8.74], [1.39, 6.02, 8.89], [1.41, 2.01, 8.73], [-1.4, 7.95, 10.77], [-2.87, 9.91, 10.75], [2.86, 5.93, 10.82], [-1.42, 11.88, 10.76], [0.0, 0.0, 12.76], [-2.81, 7.95, 12.76], [1.4, 2.0, 12.76], [1.4, 5.95, 12.76], [-1.4, 11.92, 14.74], [2.81, 5.96, 14.75], [-2.81, 9.93, 14.75], [-1.4, 7.95, 14.76], [0.0, 3.97, 16.74], [2.81, 3.97, 16.74], [1.4, 5.97, 16.74], [1.4, 1.98, 16.74], [-1.4, 7.95, 18.71], [-2.81, 9.93, 18.72], [2.81, 5.96, 18.72], [-1.4, 11.92, 18.74], [0.0, 0.0, 20.71], [-2.81, 7.95, 20.71], [1.4, 2.0, 20.71], [1.4, 5.95, 20.71], [-1.46, 11.94, 22.43], [2.82, 6.0, 22.64], [-2.78, 9.91, 22.63], [-1.39, 7.92, 22.71], [-0.13, 3.86, 25.12], [-2.86, 11.93, 24.45], [1.17, 5.86, 24.43], [-4.14, 9.93, 24.6], [2.72, 6.09, 26.11], [-1.26, 12.34, 26.29], [-1.33, 4.2, 6.78], [-2.56, 6.09, 7.28], [0.01, 11.94, 8.8], [2.81, 11.91, 8.74], [-4.23, 6.02, 8.89], [1.41, 9.96, 8.73], [4.22, 7.95, 10.77], [2.75, 9.91, 10.75], [-2.76, 5.93, 10.82], [-1.42, 3.93, 10.76], [0.0, 7.95, 12.76], [2.81, 7.95, 12.76], [1.4, 9.94, 12.76], [1.4, 13.9, 12.76], [-1.4, 3.97, 14.74], [-2.81, 5.96, 14.75], [2.81, 9.93, 14.75], [4.22, 7.95, 14.76], [0.0, 11.92, 16.74], [2.81, 11.92, 16.74], [1.4, 13.92, 16.74], [1.4, 9.92, 16.74], [4.22, 7.95, 18.71], [2.81, 9.93, 18.72], [-2.81, 5.96, 18.72], [-1.4, 3.97, 18.74], [0.0, 7.95, 20.71], [2.81, 7.95, 20.71], [1.4, 9.94, 20.71], [1.4, 13.9, 20.71], [-1.56, 3.92, 23.18], [-2.82, 5.91, 22.77], [2.6, 9.97, 22.9], [4.17, 8.01, 22.74], [0.06, 11.96, 24.24], [2.59, 11.98, 25.29], [-4.34, 6.09, 24.62], [1.16, 9.97, 24.84], [-2.88, 6.82, 26.35], [-1.48, 1.98, 26.53], [-0.25, 9.49, 38.8], [-1.89, 10.47, 38.2], [1.27, 5.21, 37.93], [1.55, 7.19, 38.03], [-0.54, 13.11, 37.57], [2.95, 4.23, 37.13], [-1.76, 9.47, 36.48], [1.94, 2.56, 35.99], [-0.18, 10.51, 35.59], [-0.21, 12.57, 35.57], [3.24, 5.2, 35.2], [1.33, 4.17, 34.65], [2.21, 6.83, 34.11], [0.27, 13.15, 33.58], [-1.88, 10.5, 33.18], [-1.89, 12.55, 33.18], [1.58, 5.21, 32.79], [-0.34, 9.46, 32.26], [0.53, 6.82, 31.72], [-1.39, 13.15, 31.19], [2.1, 2.55, 30.83], [2.07, 4.62, 30.82], [-0.07, 10.5, 30.38], [-1.99, 9.44, 29.91], [-1.08, 12.17, 29.32], [2.48, 5.21, 28.84], [0.51, 7.91, 28.45], [0.41, 9.88, 28.42], [-1.92, 10.53, 28.14], [2.09, 6.96, 27.64], [-0.25, 4.19, 38.8], [-1.89, 5.17, 38.2], [-4.35, 7.86, 37.93], [1.55, 1.89, 38.03], [-0.54, 7.81, 37.57], [-2.67, 6.88, 37.13], [-1.76, 4.17, 36.48], [1.94, 13.15, 35.99], [-0.18, 5.21, 35.59], [-0.21, 7.27, 35.57], [-2.38, 7.85, 35.2], [-4.29, 6.82, 34.65], [-3.41, 9.47, 34.11], [0.27, 7.86, 33.58], [-1.88, 5.2, 33.18], [-1.89, 7.25, 33.18], [-4.03, 7.85, 32.79], [-0.35, 4.16, 32.26], [0.54, 1.52, 31.73], [-1.39, 7.83, 31.17], [2.08, 13.14, 30.77], [-3.54, 7.25, 30.79], [-0.09, 5.19, 30.38], [-2.0, 4.16, 29.84], [-1.08, 6.84, 29.28], [-3.12, 7.87, 28.77], [0.51, 2.57, 28.4], [0.37, 4.6, 28.38], [-1.73, 5.18, 28.0], [-3.57, 9.54, 27.64], [-0.25, 14.79, 38.8], [3.73, 7.82, 38.2], [1.27, 10.5, 37.93], [1.55, 12.49, 38.03], [-0.54, 2.52, 37.57], [2.95, 9.53, 37.13], [3.86, 6.82, 36.48], [1.94, 7.86, 35.99], [5.44, 7.86, 35.59], [-0.21, 1.98, 35.57], [3.24, 10.49, 35.2], [1.33, 9.47, 34.65], [2.21, 12.12, 34.11], [0.27, 2.56, 33.58], [3.74, 7.85, 33.18], [3.72, 9.9, 33.18], [1.58, 10.51, 32.79], [-0.34, 14.76, 32.27], [0.53, 12.12, 31.71], [-1.4, 2.55, 31.18], [2.07, 7.86, 30.81], [2.07, 9.94, 30.78], [5.56, 7.85, 30.41], [3.62, 6.81, 29.93], [4.55, 9.47, 29.37], [2.51, 10.52, 28.76], [0.58, 13.16, 28.4], [0.36, 15.15, 28.43], [3.86, 7.84, 28.13], [2.11, 12.13, 27.43]], "largest_force_eV_per_A": 0.066}, "notes_on_the_results": {"warnings": ["Cu₃TaSe₄'s bare levels, and so the dipole, are those of its partly filled plane, and may be far from a real surface's. So may the line-up, where the crystals hardly bond.", "The joined cell has rearranged, moving an atom of Se in Cu₃TaSe₄ by 2.0 Å, and another search could end elsewhere.", "The crystals have begun to react or mix, and the values include that. These atoms have lost at least half of their shortest bonds to their own crystal, and are bonded to the other: 1 Cu of Cu₃TaSe₄ (from Se to Ta)."]}, "run_times": ["structure search with the learned potential PET-MAD and D3 (170 atoms): 420 s on 16 vCPUs (AMD EPYC).", "r²SCAN+rVV10 potentials and edges of a bulk crystal in our DFT code (8 atoms): 5 s on 16 vCPUs (AMD EPYC).", "HSE06 band edges of a bulk crystal in our DFT code (8 atoms): 12 s on 16 vCPUs (AMD EPYC).", "r²SCAN+rVV10 relaxation of a slab in our DFT code, 4 runs (80 to 170 atoms): 83 to 3,906 s each on 16 vCPUs (AMD EPYC, Intel Xeon).", "r²SCAN+rVV10 single point of a slab in our DFT code (170 atoms): 538 s on 60 vCPUs (Intel Xeon).", "r²SCAN+rVV10 single point of a slab in our DFT code, 2 runs (80 to 90 atoms): 88 to 166 s each on 16 vCPUs (Intel Xeon)."]}